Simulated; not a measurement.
{"material": "amorphous Si₇₁La₂₉ oxynitride with 28% N", "family": "silicate, aluminate and oxynitride glasses", "design": {"Al": 0, "Mg": 0, "Sr": 0, "La": 29, "Y": 0, "Sc": 0, "Ta": 0, "Ti": 0, "nitrogen": 28}, "nominal_atomic_percent": {"Si": 27.02, "La": 11.04, "O": 44.59, "N": 17.34}, "method": "One small cell of this glass, which a learned potential quenched from the melt. r²SCAN in the DFT code relaxed the atoms without spin, in a cell whose volume the potential had set, and HSE06 was run on the result. A gap lies between a cell's highest filled and lowest empty levels at Γ, so tail and defect states count. The formation energy is from the elements' crystals and O₂ and N₂ molecules, with no correction. The quench is many orders of magnitude faster than any real melt's, and the glass has no hydrogen or pores, so a deposited film may be denser or lighter. This composition may crystallise, unmix or lose nitrogen when it is really melted.", "check_against_measurements": "None of these values has been checked against measurements.", "atoms_in_the_cell": {"La": 9, "N": 13, "O": 36, "Si": 21}, "shows_crystalline_order": false, "formation_energy_ev_per_atom": -2.633, "r2scan_gap_ev": 3.79, "hse06_gap_ev": 4.833, "relaxation": {"converged": true, "steps": 7, "energy_change_ev": -0.15, "largest_force_left_ev_per_angstrom": 0.034}, "structure_from_the_learned_potential": {"cubic_cell_side_angstrom": 10.311, "positions_angstrom": {"La": [[1.704, 1.034, 8.803], [7.941, 2.27, 8.943], [9.191, 4.795, 5.665], [6.042, 6.335, 3.665], [5.967, 9.462, 0.733], [8.248, 5.907, 0.215], [3.131, 2.514, 1.618], [2.98, 2.345, 5.565], [6.962, 8.024, 7.408]], "N": [[6.928, 0.59, 4.54], [9.783, 9.76, 1.436], [5.386, 9.185, 2.946], [2.639, 9.064, 3.38], [4.19, 1.268, 3.729], [1.144, 5.99, 7.751], [5.835, 3.354, 8.021], [9.213, 7.456, 6.655], [7.813, 8.341, 3.081], [0.02, 8.926, 4.173], [7.968, 2.637, 6.35], [6.801, 0.33, 7.344], [0.016, 7.869, 9.516]], "O": [[2.47, 9.225, 9.185], [3.06, 4.015, 3.558], [9.075, 4.889, 8.505], [9.59, 0.331, 9.199], [3.82, 0.274, 1.346], [7.858, 3.629, 0.724], [9.057, 10.274, 6.093], [3.476, 2.619, 9.612], [8.227, 4.458, 3.289], [0.602, 5.419, 0.024], [9.857, 7.2, 1.731], [3.361, 4.379, 7.637], [1.072, 0.958, 3.081], [0.989, 1.744, 0.715], [1.05, 4.203, 5.106], [4.436, 4.866, 10.001], [3.993, 1.124, 7.449], [5.898, 1.046, 9.646], [7.896, 8.663, 9.952], [6.449, 2.561, 2.727], [2.081, 7.395, 1.232], [9.082, 2.004, 2.312], [6.316, 8.211, 5.238], [3.989, 6.675, 2.983], [1.76, 0.464, 5.449], [0.881, 8.784, 6.933], [5.49, 2.884, 5.247], [0.766, 3.251, 8.476], [1.53, 6.379, 3.549], [6.159, 6.201, 1.278], [6.8, 5.085, 5.933], [3.034, 5.835, 5.593], [4.373, 7.579, 10.246], [3.61, 7.105, 7.799], [4.994, 9.233, 8.489], [6.389, 6.414, 9.058]], "Si": [[5.355, 0.579, 8.147], [5.787, 1.77, 4.025], [9.881, 8.881, 5.853], [0.02, 1.06, 1.822], [1.389, 9.992, 4.099], [2.18, 5.123, 4.355], [2.594, 7.423, 2.81], [4.371, 3.709, 8.794], [0.709, 7.007, 0.54], [3.976, 10.075, 2.912], [0.384, 4.767, 8.766], [9.408, 9.299, 10.082], [9.408, 8.57, 2.703], [7.706, 0.928, 6.064], [6.464, 3.554, 6.455], [5.283, 6.209, 10.226], [6.692, 9.248, 3.997], [3.693, 8.299, 8.909], [0.253, 7.505, 7.785], [2.768, 5.841, 7.194], [7.937, 3.195, 2.307]]}}, "structure_relaxed_by_dft": {"cubic_cell_side_angstrom": 10.311, "positions_angstrom": {"La": [[1.717, 1.035, 8.784], [7.907, 2.233, 8.951], [9.174, 4.762, 5.656], [6.002, 6.322, 3.718], [5.989, 9.395, 0.774], [8.244, 5.88, 0.277], [3.149, 2.51, 1.625], [3.0, 2.353, 5.587], [7.008, 8.054, 7.441]], "N": [[6.926, 0.582, 4.541], [9.811, 9.782, 1.385], [5.36, 9.182, 3.005], [2.614, 9.073, 3.407], [4.167, 1.267, 3.752], [1.161, 6.006, 7.735], [5.828, 3.375, 8.02], [9.236, 7.43, 6.624], [7.797, 8.406, 2.949], [10.295, 8.967, 4.145], [7.959, 2.626, 6.359], [6.785, 0.332, 7.348], [0.044, 7.884, 9.485]], "O": [[2.475, 9.201, 9.188], [3.017, 4.01, 3.562], [9.094, 4.901, 8.53], [9.646, 0.347, 9.154], [3.806, 0.255, 1.376], [7.802, 3.609, 0.714], [9.02, 10.229, 6.121], [3.495, 2.608, 9.619], [8.199, 4.449, 3.249], [0.622, 5.425, 0.021], [9.852, 7.205, 1.715], [3.369, 4.408, 7.684], [1.064, 0.979, 3.046], [0.978, 1.804, 0.687], [1.038, 4.216, 5.138], [4.466, 4.837, 10.054], [3.979, 1.083, 7.491], [5.905, 1.024, 9.68], [7.929, 8.708, 9.878], [6.428, 2.53, 2.717], [2.063, 7.409, 1.265], [9.058, 1.991, 2.279], [6.475, 8.183, 5.222], [3.957, 6.672, 2.986], [1.705, 0.518, 5.435], [0.891, 8.806, 6.907], [5.492, 2.869, 5.252], [0.814, 3.278, 8.418], [1.505, 6.4, 3.604], [6.149, 6.231, 1.307], [6.776, 5.066, 5.907], [3.057, 5.804, 5.596], [4.333, 7.538, 10.251], [3.642, 7.115, 7.777], [5.024, 9.21, 8.542], [6.41, 6.403, 9.097]], "Si": [[5.35, 0.555, 8.182], [5.774, 1.756, 4.029], [9.879, 8.866, 5.84], [0.026, 1.087, 1.78], [1.363, 10.027, 4.083], [2.159, 5.116, 4.374], [2.569, 7.433, 2.847], [4.376, 3.715, 8.817], [0.712, 7.018, 0.524], [3.962, 10.069, 2.942], [0.4, 4.775, 8.749], [9.43, 9.323, 10.03], [9.41, 8.601, 2.648], [7.694, 0.915, 6.063], [6.457, 3.547, 6.459], [5.288, 6.206, 10.248], [6.718, 9.247, 3.974], [3.709, 8.294, 8.909], [0.273, 7.514, 7.76], [2.791, 5.849, 7.195], [7.909, 3.173, 2.287]]}}, "run_times": ["a learned potential's quench at 7 K/ps in LAMMPS, 4 melts to a run, 4 runs (399 to 402 atoms): 2,956 to 4,555 s each on 4 vCPUs (AMD EPYC, Intel Xeon).", "a learned potential's quench of 6 small cells in LAMMPS (79 atoms): 236 s on 4 vCPUs (AMD EPYC).", "r²SCAN relaxation, 6 runs (79 to 84 atoms): 36 to 100 s each on 16 vCPUs (AMD EPYC, Intel Xeon).", "r²SCAN single point, 6 runs (79 to 84 atoms): 7 to 16 s each on 16 vCPUs (AMD EPYC).", "HSE06 single point, 6 runs (79 to 84 atoms): 17 to 37 s each on 16 vCPUs (AMD EPYC, Intel Xeon)."]}